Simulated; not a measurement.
{"property": "energy of slip along a plane", "host": "Ge", "host_structure": "diamond-cubic", "slip": "slip by 1/2[1 -1 0] on (1 1 1), in the shuffle set", "condition": "2×10²⁰ free holes per cm³", "series": ["The slip by 1/2[1 -1 0] on (1 1 1), in the shuffle set in diamond-cubic Ge, by free carriers"], "definition": "It's the generalised stacking-fault energy: the excess over the perfect crystal, for each unit of area, as the crystal above a plane slips on that below. Its highest value is the unstable fault energy, and isn't a dislocation's Peierls barrier. On the straight path the atoms and the cell relax only along the normal. Its second half mirrors its first. On the free path they also relax sideways, at right angles to the vector. No atom relaxes along the vector, and the plane keeps its smallest cell, so a lower route may exist. The carriers have a uniform background of opposite charge in place of dopants, in the neutral crystal's lattice. The smearing weakens their binding, and a deep level can draw only on the carriers of this short cell.", "method": "r²SCAN, with plane waves and PAW, in a leaning periodic cell of 14 atoms with no vacuum, and one slip plane in its 23 Å. The learned potential PET-MAD mapped 165 shifts, up to 1.4 Å to either side of the straight path, in the unstrained neutral crystal. Its lowest route gave the free path's starts. The plane waves faded out smoothly about a cutoff of 360 eV, with Gaussian smearing of 0.1 eV, and energies are taken to zero width. It was relaxed on 9×9×1 k-points, and its energy is on 20×20×2. The DFT code's search for lower electronic states ran on each final structure, and included magnetic ones. HSE06, PBEsol and LDA repeated the highest points as single points on r²SCAN's structures, at 300, 300 and 300 eV. The structures were scaled by 1.000 for PBEsol and 0.991 for LDA, which brings the pure host to that functional's own volume. HSE06 took the coarser mesh, and its energies add r²SCAN's change from that to the finer one. There is no spin–orbit coupling, and no vibration or temperature. Neighbours are listed out to 3.00 Å, or to 1.22 times the nearest one's distance if that is more.", "known_errors": "The energy of slip hasn't been checked against measurements. Cells half as long again moved six curves' tops by 0.3% on average. A search on a wider grid, with about four times the points, found no lower unbroken path for any of 20 curves drawn at random. The effect of strain or of carriers hasn't been checked against measurements.", "doubts": ["Some of these results are doubtful; see the notes after them."], "geometry_r2SCAN": {"vector_in_the_printed_cells_ang": [2.007, -3.476, 0.0], "its_length_ang": 4.014, "gap_between_the_atomic_planes_ang": 2.458}, "straight_path": {"highest_energy_mJ_per_m2": {"r2SCAN": 1511, "HSE06": 1596, "PBEsol": 1205, "LDA": 1249}, "its_share_of_the_vector": 0.5, "steepest_slope_r2SCAN_GPa": 13.04, "curve_r2SCAN": {"share_of_the_vector": [0.071, 0.143, 0.214, 0.286, 0.357, 0.429, 0.5], "energy_mJ_per_m2": [44.0, 175, 394, 701, 1066, 1378, 1511], "restoring_stress_GPa": [3.02, 6.1, 9.21, 12.05, 12.37, 8.13, 0.0], "expansion_along_the_normal_ang": [0.0, 0.0, -0.01, 0.0], "shortest_distance_across_the_plane_ang": ["Ge–Ge 2.46", "Ge–Ge 2.48", "Ge–Ge 2.52", "Ge–Ge 2.59", "Ge–Ge 2.70", "Ge–Ge 2.86", "Ge–Ge 3.05"]}, "at_the_highest_point_r2SCAN": {"on_the_coarser_mesh_mJ_per_m2": 1513, "nearest_inequivalent_atoms": [{"element": "Ge", "height_ang": -5.4, "neighbours_ang": "4 Ge at 2.462", "bader_charge_e": 0.0}, {"element": "Ge", "height_ang": -4.56, "neighbours_ang": "3 Ge at 2.463, 1 Ge at 2.472", "bader_charge_e": 0.0}, {"element": "Ge", "height_ang": -2.09, "neighbours_ang": "1 Ge at 2.472, 3 Ge at 2.502"}, {"element": "Ge", "height_ang": -1.15, "neighbours_ang": "3 Ge at 2.502, 2 Ge at 3.049", "bader_charge_e": 0.0}], "cell_ang": [[4.014, 0.0, 0.0], [2.007, 3.476, 0.0], [-1.004, -0.579, 23.109]], "atoms_ang": ["Ge 0.000 0.000 1.137", "Ge 2.007 1.159 1.965", "Ge 2.007 1.159 4.424", "Ge 4.014 2.317 5.259", "Ge 4.014 2.317 7.731", "Ge 0.000 0.000 8.673", "Ge 3.011 1.738 10.968", "Ge 5.018 2.897 11.910", "Ge 5.018 2.897 14.382", "Ge 1.004 0.579 15.216", "Ge 1.004 0.579 17.676", "Ge 3.011 1.738 18.504", "Ge 3.011 1.738 20.961", "Ge 5.018 2.897 21.789"]}}, "free_path": {"highest_energy_mJ_per_m2": {"r2SCAN": 1441, "HSE06": 1526, "PBEsol": 1131, "LDA": 1169}, "its_share_of_the_vector": 0.5, "curve_r2SCAN": {"share_of_the_vector": [0.071, 0.143, 0.214, 0.286, 0.357, 0.429, 0.5, 0.571, 0.643, 0.714, 0.786, 0.857, 0.929], "energy_mJ_per_m2": [44.0, 174, 391, 692, 1040, 1323, 1441, 1323, 1040, 692, 391, 174, 44.0], "restoring_stress_GPa": [3.02, 6.06, 9.08, 11.73, 11.34, 7.23, 0.0, -7.23, -11.34, -11.73, -9.08, -6.06, -3.02], "expansion_along_the_normal_ang": [0.0, 0.0, -0.01, -0.01, -0.01, -0.01, 0.0, 0.0], "move_to_the_side_ang": [-0.01, -0.09, -0.16, -0.31, -0.47, -0.54, -0.47, -0.31, -0.16, -0.09, -0.01], "shortest_distance_across_the_plane_ang": ["Ge–Ge 2.46", "Ge–Ge 2.48", "Ge–Ge 2.52", "Ge–Ge 2.59", "Ge–Ge 2.69", "Ge–Ge 2.83", "Ge–Ge 3.01", "Ge–Ge 2.83", "Ge–Ge 2.69", "Ge–Ge 2.59", "Ge–Ge 2.52", "Ge–Ge 2.48", "Ge–Ge 2.46"]}, "at_the_highest_point_r2SCAN": {"on_the_coarser_mesh_mJ_per_m2": 1438, "nearest_inequivalent_atoms": [{"element": "Ge", "height_ang": -5.36, "neighbours_ang": "3 Ge at 2.462, 1 Ge at 2.465", "bader_charge_e": 0.0}, {"element": "Ge", "height_ang": -4.53, "neighbours_ang": "4 Ge at 2.465", "bader_charge_e": 0.0}, {"element": "Ge", "height_ang": -2.06, "neighbours_ang": "2 Ge at 2.468, 2 Ge at 2.522"}, {"element": "Ge", "height_ang": -1.12, "neighbours_ang": "1 Ge at 2.469, 2 Ge at 2.522", "bader_charge_e": 0.0}], "cell_ang": [[4.014, 0.0, 0.0], [2.007, 3.476, 0.0], [-1.47, -0.849, 23.046]], "atoms_ang": ["Ge -0.014 -0.008 1.171", "Ge 1.993 1.151 2.000", "Ge 2.018 1.165 4.458", "Ge 4.027 2.325 5.294", "Ge 3.916 2.261 7.757", "Ge -0.131 -0.076 8.705", "Ge 2.648 1.529 10.939", "Ge 4.623 2.669 11.887", "Ge 4.511 2.605 14.350", "Ge 0.499 0.288 15.186", "Ge 0.523 0.302 17.644", "Ge 2.530 1.461 18.473", "Ge 2.530 1.461 20.930", "Ge 4.536 2.619 21.759"]}}, "perfect_crystal_r2SCAN": {"space_group": "Fd-3m (227)", "unstrained_cell_to_which_the_indices_refer": {"a_ang": 5.677, "b_ang": 5.677, "c_ang": 5.677, "alpha": 90.0, "beta": 90.0, "gamma": 90.0}, "bulk_modulus_at_fixed_shape_and_sites_GPa": 72, "unstrained_gap_eV": 0.36, "atoms": [{"element": "Ge", "neighbours_ang": "4 Ge at 2.458", "bader_charge_e": 0.0}]}, "notes_on_the_results": {"doubts": ["In HSE06 the DFT code warned of gap_may_close. That is a numerical caution on a cell with little or no gap, and not a finding."]}, "run_times": ["r²SCAN relaxation of the perfect crystal, in the DFT code (2 atoms): 8 s on 8 vCPUs (AMD EPYC).", "a search of paths of slip on the learned potential PET-MAD (8 atoms): 25 s on 16 vCPUs (AMD EPYC).", "r²SCAN single points of the perfect crystal, in the DFT code (14 atoms): 39 s on 8 vCPUs (AMD EPYC).", "r²SCAN relaxations and single points along a slip, in the DFT code, 3 runs (14 atoms): 70 to 920 s each on 16 vCPUs (AMD EPYC).", "HSE06 single points on r²SCAN's structures, in the DFT code (14 atoms): 111 s on 16 vCPUs (AMD EPYC).", "PBEsol search for the perfect crystal's volume, in the DFT code (2 atoms): 3 s on 8 vCPUs (AMD EPYC).", "PBEsol single points on r²SCAN's structures, in the DFT code (14 atoms): 45 s on 16 vCPUs (AMD EPYC).", "LDA search for the perfect crystal's volume, in the DFT code (2 atoms): 4 s on 8 vCPUs (AMD EPYC).", "LDA single points on r²SCAN's structures, in the DFT code (14 atoms): 39 s on 16 vCPUs (AMD EPYC)."]}